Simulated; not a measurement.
{"formula": "Hf2(AsO4)2(SO4)", "space_group": "Cc", "property": "surface energy and band edges", "of": {"face": "(1 0 0)", "terminations": ["O, with O at 1.14 Å and S at 1.24 Å beneath it as cut", "O, with O at 1.12 Å and As at 1.30 Å beneath it as cut"]}, "method": {"name": "r²SCAN on a slab", "program": "dft"}, "notes": ["The cut breaks 4.7 Hf–O (2.01 to 2.11 Å) bonds per nm², for the two new faces together.", "The slab's two sides differ, so its energy and stress are their means, and any pair of numbers is in the order of the terminations.", "The slab is bare and stoichiometric. A learned potential (PET-OMat) chose its cut.", "The values leave out spin–orbit coupling.", "The remaining notes are on the crystal's structure and ground state.", "The gap in r²SCAN is typically 20 to 30% too narrow, by our tests."], "caution": "Some of these results are doubtful; see the notes after them.", "values": {"mean_surface_energy_J_per_m2": null, "ionisation_energy_eV": null, "electron_affinity_eV": null}, "structure": {"cell": {"a": 15.705, "b": 9.029, "c": 9.437, "beta": 124.31}, "sites": [["Hf", "4a", 0, 0.2501, 0], ["Hf", "4a", 0.2172, 0.2498, 0.6451], ["As", "4a", 0.1126, 0.037, 0.8248], ["As", "4a", 0.4696, 0.1077, 0.8232], ["S", "4a", 0.248, 0.3883, 0.3173], ["O", "4a", 0.039, 0.0668, 0.1501], ["O", "4a", 0.0359, 0.1429, 0.8518], ["O", "4a", 0.0721, 0.3274, 0.5059], ["O", "4a", 0.1608, 0.3192, 0.1597], ["O", "4a", 0.1929, 0.1435, 0.8051], ["O", "4a", 0.1862, 0.072, 0.4962], ["O", "4a", 0.2365, 0.3737, 0.4604], ["O", "4a", 0.2557, 0.4541, 0.7874], ["O", "4a", 0.3435, 0.3135, 0.3593], ["O", "4a", 0.369, 0.2072, 0.7838], ["O", "4a", 0.4558, 0.0724, 0.3436], ["O", "4a", 0.4836, 0.1273, 0.6616]], "relaxed_in": "r²SCAN", "starting_structure": "a guess, made by putting other elements into another crystal's structure, and relaxing or resizing it with learned potentials", "slab": {"atoms": 102, "thickness_A": 19.5, "surface_cell": {"a": 9.03, "b": 9.44, "gamma": 90.0}}}, "ground_state": {"method": "r²SCAN", "program": "dft", "energy_above_hull_meV_per_atom": 0, "magnetic_order": "none"}, "notes_on_the_results": {"notes": ["As cut, the slab has an electric field inside, from a polar cut or from charge that passes between its sides, and it wasn't relaxed. Another termination of this face needn't have one. Such a field tilts a slab's levels, and makes its energy depend on its thickness. So its figures are unreliable, and none is given as a value."], "on_the_method": {"known_error": "None applies, since it gives no value."}}, "run_times": {"this_property": ["The learned potential PET-OMat, first guess at the structure, which DFT may not use (34 atoms): 16 s on 4 vCPUs (Intel Xeon).", "The learned potential PET-OMat, screening and relaxations of candidate slabs, 7 runs: from 2.4 min (at most 128 atoms, 1 face) to 17 min (at most 128 atoms, 13 faces) on 16 vCPUs, summing to 46 min.", "r²SCAN single point, 22 runs: from 20 s (34 atoms, 36 k-points) to 21 min (170 atoms, 24 k-points, cell with vacuum) on 16 vCPUs, summing to 90 min.", "r²SCAN relaxation in a fixed cell, 4 runs (4 k-points, cell with vacuum): from 3.0 min (102 atoms, 11 steps) to 13 min (170 atoms, 15 steps) on 16 vCPUs (Intel Xeon), summing to 25 min.", "r²SCAN single point with band energies, 2 runs (170 atoms, 6 k-points, bands at 14 k-points, cell with vacuum): 9.7 to 11 min each on 16 vCPUs (Intel Xeon).", "r²SCAN single point with band energies, 2 runs (34 atoms, bands at 1 k-point): 36 s (2×2×2 k-mesh) and 56 s (16 k-points) on 4 vCPUs (Intel Xeon).", "HSE06 single point with band energies (34 atoms, 2×2×2 k-mesh, bands at 2 k-points): 39 s on 16 vCPUs (AMD EPYC).", "HSE06 single point (102 atoms, 2 k-points, cell with vacuum): 3.6 min on 16 vCPUs (Intel Xeon).", "Together these used 50 vCPU-hours.", "These runs were for 7 cuts of its faces together."]}}